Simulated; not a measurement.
{"material": "P-43m Cu₃TaTe₄(110) on P-62m SrP(10-10)", "family": "junctions of semiconductors and insulators", "design": {"substrate": "SrP", "film": "Cu3TaTe4", "fit": 1}, "method": "One abrupt interface between two stoichiometric slabs in vacuum, at 0 K, with the film strained to the substrate. Indices are on the axes of each space group's standard setting. Each crystal was relaxed beforehand in r²SCAN+rVV10 in VASP. The learned potential PET-MAD ranked its faces and endings, and with D3 chose the arrangement, and but for magnetic metals and some other magnets set the film's thinning and inner displacements and each slab's far face, which DFT holds as they are. r²SCAN+rVV10 in our DFT code (PAW, 480 eV, dipole correction) relaxed up to 6 Å on each side of the interface, and the same atoms of each slab alone, for up to three pairs of endings. The values are those of the pair with the highest work of separation less the cost of its two cuts, which is the potential's less what the bare slabs gain in DFT. That pair's bare film is then compared, by its shape, with a table, made once beforehand, of the substrates that this library's calculations relaxed for the same cut of its face. Here the most like of them lies clearly above the lowest in a cell that tiles this one, of those with no more paired anions. So the film is also started from that lowest slab, strained to fit, and relaxed and run in the same way as the search's. It ends 0.13 J/m² lower, so the work of separation, the film's bare levels and the dipole are that film's. The field that carries the film's band edges to the interface in the joined cell is still fitted with the search's own film. Band edges are those of the unstrained bulk crystals in HSE06, plus any spin–orbit shift, lined up by the atoms' potentials in each slab's middle, and followed to the interface along any field there. The spin–orbit shifts of SrP and Cu₃TaTe₄ are from r²SCAN in VASP.", "check_against_measurements": {"summary": "The valence offsets were compared with published measurements on 103 pairs, whatever face was measured, and the conduction offsets on 40, many of them derived from measured gaps. They were 0.91 and 0.93 eV off (root mean square). Half of the valence offsets were within 0.38 eV, but 19 missed by over 1 eV, and the worst by 3.9 eV. Sorted afterwards, those with a face that is said to be made neutral by a partly filled plane, or with a warning of a field, did no better than predicting no change, and those with a gap of over 6 eV were about 1.2 eV off. The work and the dipole are unchecked. About a fifth of the library was added after this comparison: most of its magnets, ordered alloys and semimetals, every crystal of over 24 atoms, and those with Pr, Nd or a noble gas.", "properties": {"valence offset": {"bar": "missed, with a mean error in a change of 0.92 eV, against a bar of 0.35 and 1.76 for predicting no change", "least_change_taken_as_resolved": "0.95 eV"}, "conduction offset": {"bar": "missed, with a mean error in a change of 0.70 eV, against a bar of 0.35 and 1.42 for predicting no change", "least_change_taken_as_resolved": "0.95 eV"}}}, "warnings": ["Nothing tests how far the two crystals would react in time, or whether this interface could be grown. Other faces, endings or oxygen contents can give very different values."], "caution": "Some of these results are doubtful; see the notes after them.", "substrate": {"formula": "SrP", "space_group": "P-62m", "lattice_lengths_A": [8.055, 8.055, 6.027], "face": "(10-10)", "cells_in_the_ending": 1, "outer_planes_before_relaxing": "SrP₂, Sr at 0.4 Å, Sr₂P₂ at 2.5 Å", "on_the_relaxed_bare_face": "each element's outermost atom lies at a depth of 0.0 Å for Sr and 0.2 Å for P", "hse06_gap_eV": 1.14, "r2scan_rvv10_gap_without_spin_orbit_coupling_eV": 0.73, "spin_orbit_coupling_included": true, "bare_ionisation_energy_eV": 3.21, "bare_electron_affinity_eV": 2.08}, "film": {"formula": "Cu3TaTe4", "space_group": "P-43m", "lattice_lengths_A": [5.907, 5.907, 5.907], "face": "(110)", "cells_in_the_ending": 1, "outer_planes_before_relaxing": "CuTe, CuTaTe₂ at 2.2 Å (the cut goes through a plane of Cu₂Te₂, and leaves it partly filled, with CuTe)", "on_the_relaxed_bare_face": "each element's outermost atom lies at a depth of 0.0 Å for Te, 2.0 Å for Ta and 2.0 Å for Cu", "note": "The lattice lengths are the unstrained crystal's, and the bare levels the strained film's.", "hse06_gap_eV": 1.63, "r2scan_rvv10_gap_without_spin_orbit_coupling_eV": 1.26, "spin_orbit_coupling_included": true, "bare_ionisation_energy_eV": 5.72, "bare_electron_affinity_eV": 4.09}, "fit": "1 cell of Cu₃TaTe₄(110) on 1 of SrP(10-10), with [001] along [0001], in 48.5 Å² and 96 atoms; the film is strained by +2.0% and −3.6% in the plane and +0.9% along its normal", "values": {"valence_offset_eV": -0.92, "conduction_offset_eV": -0.43, "work_of_separation_J_per_m2": 1.17, "shortest_distance_across_A": 2.2, "interface_dipole_eV": 1.58, "alignment": "staggered (type II), with the lower conduction edge in Cu₃TaTe₄ and the higher valence edge in SrP"}, "standard_errors": {}, "definitions": {"valence_offset_eV": "The film's valence edge less the substrate's.", "conduction_offset_eV": "The film's conduction edge less the substrate's.", "work_of_separation_J_per_m2": "The energy to part the interface into two relaxed slabs, with the film still strained.", "shortest_distance_across_A": "The shortest distance between an atom of the substrate and one of the film.", "interface_dipole_eV": "How far joining raises the film's levels against the substrate's, from where a common vacuum level puts them."}, "search": ["the learned potential PET-MAD, with D3's dispersion, relaxed 32 placings, and has a work of separation of 1.40 J/m² for this one, against its own bare slabs", "SrP ends, before relaxing and in one cell of its face, in SrP₂, Sr at 0.4 Å, Sr₂P₂ at 2.5 Å", "Cu₃TaTe₄ ends, before relaxing and in one cell of its face, in CuTe, CuTaTe₂ at 2.2 Å (the cut goes through a plane of Cu₂Te₂, and leaves it partly filled, with CuTe)"], "other_endings": [], "bonding": "shortest distance across 2.20 Å (Cu–P, the film's atom first); contacts within 1.17 times their covalent radii and 0.7 Å of both atoms' shortest: Cu–P 2.1 per nm² at 2.20 Å, Te–Sr 6.2 per nm² at 3.28–3.58 Å", "structure": {"cell_A": [[6.027, 0.0, 0.0], [0.0, 8.055, 0.0], [0.0, 0.0, 67.2]], "symbols": "Sr P P Sr Sr Sr P P Sr P P Sr Sr P P Sr Sr Sr P P Sr P P Sr Sr P P Sr Sr Sr P P Sr P P Sr Sr P P Sr Sr Sr P P Sr P P Sr Te Cu Cu Ta Te Te Te Cu Cu Te Cu Ta Te Te Te Cu Cu Te Cu Ta Te Te Te Cu Cu Te Cu Ta Te Te Te Cu Cu Te Cu Ta Te Te Te Cu Cu Te Cu Ta Te Te Cu Te", "substrate_atoms": 48, "positions_from_the_learned_potential_A": [[3.01, 5.83, 7.4], [4.91, 8.03, 7.59], [1.12, 8.03, 7.59], [0.0, 2.64, 7.68], [6.02, 6.46, 9.87], [3.01, 1.12, 9.79], [4.15, 4.02, 9.71], [1.88, 4.03, 9.71], [0.0, 2.8, 11.93], [4.87, 0.0, 12.13], [1.15, 0.0, 12.13], [3.01, 5.48, 12.32], [3.01, 1.45, 14.27], [4.87, 4.03, 14.46], [1.15, 4.03, 14.46], [0.0, 6.83, 14.66], [0.0, 2.45, 16.78], [3.01, 5.15, 16.78], [4.14, 8.05, 16.78], [1.89, 8.05, 16.78], [0.0, 6.83, 18.91], [4.87, 4.03, 19.11], [1.15, 4.03, 19.11], [3.01, 1.45, 19.3], [3.01, 5.48, 21.24], [4.87, 8.05, 21.43], [1.15, 8.05, 21.43], [0.0, 2.8, 21.63], [0.0, 6.48, 23.76], [3.01, 1.12, 23.76], [4.14, 4.03, 23.76], [1.89, 4.03, 23.76], [0.0, 2.8, 25.88], [4.87, 0.0, 26.08], [1.15, 0.0, 26.08], [3.01, 5.48, 26.27], [3.01, 1.45, 28.22], [4.87, 4.03, 28.41], [1.15, 4.03, 28.41], [0.0, 6.82, 28.64], [6.01, 2.38, 30.63], [3.03, 5.17, 30.74], [4.14, 0.0, 30.78], [1.9, 0.01, 30.79], [0.04, 6.76, 32.94], [4.89, 3.99, 32.85], [1.06, 3.91, 32.87], [3.01, 1.71, 33.32], [3.19, 2.98, 59.8], [1.78, 1.03, 59.24], [4.63, 3.1, 57.63], [1.63, 3.11, 57.63], [0.02, 0.92, 57.5], [0.09, 5.23, 57.69], [3.18, 7.13, 55.54], [1.53, 5.14, 55.53], [1.6, 1.11, 55.47], [3.18, 3.14, 55.47], [4.63, 7.13, 53.39], [1.63, 7.13, 53.39], [0.07, 4.99, 53.39], [0.06, 1.21, 53.39], [3.18, 3.1, 51.33], [1.57, 1.09, 51.29], [1.57, 5.12, 51.28], [3.18, 7.13, 51.24], [4.63, 3.1, 49.18], [1.63, 3.1, 49.18], [0.07, 0.97, 49.18], [0.06, 5.24, 49.18], [3.18, 7.13, 47.11], [1.57, 5.12, 47.07], [1.57, 1.09, 47.07], [3.18, 3.1, 47.03], [4.63, 7.13, 44.96], [1.63, 7.13, 44.96], [0.07, 4.99, 44.96], [0.06, 1.21, 44.96], [3.18, 3.1, 42.9], [1.57, 1.09, 42.86], [1.57, 5.12, 42.86], [3.18, 7.13, 42.81], [4.63, 3.1, 40.75], [1.63, 3.1, 40.75], [0.07, 0.97, 40.75], [0.06, 5.24, 40.75], [3.21, 7.25, 38.73], [1.67, 5.19, 38.75], [1.5, 1.15, 38.56], [3.18, 3.12, 38.59], [4.7, 7.21, 36.61], [1.65, 7.08, 36.61], [0.03, 4.99, 36.76], [0.21, 1.22, 36.22], [1.59, 4.83, 34.8], [3.22, 6.75, 34.5]], "relaxed_positions_A": [[3.01, 5.83, 7.4], [4.91, 8.03, 7.59], [1.12, 8.03, 7.59], [0.0, 2.64, 7.68], [6.02, 6.46, 9.87], [3.01, 1.12, 9.79], [4.15, 4.02, 9.71], [1.88, 4.03, 9.71], [0.0, 2.8, 11.93], [4.87, 0.0, 12.13], [1.15, 0.0, 12.13], [3.01, 5.48, 12.32], [3.01, 1.45, 14.27], [4.87, 4.03, 14.46], [1.15, 4.03, 14.46], [0.0, 6.83, 14.66], [0.0, 2.45, 16.78], [3.01, 5.15, 16.78], [4.14, 8.05, 16.78], [1.89, 8.05, 16.78], [0.0, 6.83, 18.91], [4.87, 4.03, 19.11], [1.15, 4.03, 19.11], [3.01, 1.45, 19.3], [3.01, 5.48, 21.24], [4.87, 8.05, 21.43], [1.15, 8.05, 21.43], [0.0, 2.8, 21.63], [0.0, 6.48, 23.76], [3.01, 1.12, 23.76], [4.14, 4.03, 23.76], [1.89, 4.03, 23.76], [0.0, 2.8, 25.88], [4.87, 0.0, 26.08], [1.15, 0.0, 26.08], [3.01, 5.48, 26.27], [3.01, 1.45, 28.22], [4.87, 4.03, 28.41], [1.15, 4.03, 28.41], [0.0, 6.82, 28.64], [6.01, 2.39, 30.64], [3.03, 5.15, 30.75], [4.14, 0.01, 30.8], [1.9, 0.0, 30.81], [0.03, 6.74, 32.9], [4.88, 3.99, 32.91], [1.07, 3.9, 32.89], [3.01, 1.71, 33.29], [3.19, 3.0, 59.8], [1.78, 1.05, 59.24], [4.63, 3.12, 57.63], [1.62, 3.14, 57.62], [0.02, 0.95, 57.5], [0.09, 5.25, 57.68], [3.18, 7.15, 55.54], [1.52, 5.16, 55.53], [1.6, 1.13, 55.46], [3.18, 3.16, 55.47], [4.63, 7.15, 53.39], [1.63, 7.15, 53.39], [0.07, 5.02, 53.39], [0.06, 1.23, 53.39], [3.18, 3.13, 51.32], [1.57, 1.11, 51.28], [1.57, 5.14, 51.28], [3.18, 7.15, 51.24], [4.63, 3.12, 49.17], [1.63, 3.13, 49.17], [0.07, 0.99, 49.17], [0.06, 5.26, 49.17], [3.18, 7.15, 47.11], [1.57, 5.14, 47.07], [1.57, 1.11, 47.07], [3.18, 3.13, 47.02], [4.63, 7.15, 44.96], [1.63, 7.15, 44.96], [0.07, 5.02, 44.96], [0.06, 1.23, 44.96], [3.18, 3.13, 42.9], [1.57, 1.11, 42.85], [1.57, 5.14, 42.85], [3.18, 7.15, 42.81], [4.63, 3.12, 40.74], [1.63, 3.13, 40.75], [0.07, 0.99, 40.75], [0.06, 5.26, 40.75], [3.2, 7.23, 38.75], [1.65, 5.18, 38.73], [1.53, 1.15, 38.58], [3.19, 3.13, 38.59], [4.71, 7.19, 36.63], [1.65, 7.09, 36.62], [0.02, 4.98, 36.73], [0.2, 1.22, 36.29], [1.62, 4.81, 34.82], [3.21, 6.73, 34.54]], "largest_force_eV_per_A": 0.012}, "notes_on_the_results": {"warnings": ["The slab of SrP carries a field, by which its levels are put 0.20 eV higher at the interface than in its middle. The values are less sure for that.", "Alone, the slab of SrP has states deep in its gap, as a face that isn't fully reconstructed does. Its bare levels, the dipole and the work may therefore be far from a real surface's, and so may the line-up where the crystals hardly bond.", "Cu₃TaTe₄'s bare levels, and so the dipole, are those of its partly filled plane, and may be far from a real surface's. So may the line-up, where the crystals hardly bond.", "Alone, the slab of Cu₃TaTe₄ has rearranged, moving an atom of Cu by 3.2 Å. Its bare levels are that slab's, and the work is measured against it.", "The joined cell is the search's own, and wasn't started again from the lower bare film, so it may not be the lowest. A lower one would have a higher work, and could have another line-up and dipole.", "The comparison with measurements had each search's own bare slabs and joined cell, so it doesn't test a work that is found this way."]}, "run_times": ["structure search with the learned potential PET-MAD and D3 (96 atoms): 142 s on 16 vCPUs (AMD EPYC).", "r²SCAN+rVV10 potentials and edges of a bulk crystal in our DFT code, 2 runs (8 to 12 atoms): 7 to 8 s each on 16 vCPUs (AMD EPYC).", "HSE06 band edges of a bulk crystal in our DFT code, 2 runs (8 to 12 atoms): 15 to 18 s each on 16 vCPUs (AMD EPYC).", "r²SCAN+rVV10 relaxation of a slab in our DFT code, 3 runs (48 to 96 atoms): 78 to 1,000 s each on 16 vCPUs (Intel Xeon).", "r²SCAN+rVV10 single point of a slab in our DFT code, 3 runs (48 to 96 atoms): 38 to 744 s each on 16 vCPUs (Intel Xeon).", "r²SCAN+rVV10 relaxation of the film that starts from the table's slab in our DFT code (48 atoms): 223 s on 16 vCPUs (Intel Xeon).", "r²SCAN+rVV10 single point of the film that starts from the table's slab in our DFT code (48 atoms): 76 s on 16 vCPUs (Intel Xeon).", "HSE06 band edges of SrP, at listed points and over the zone, in our DFT code (12 atoms): 17 s on 16 vCPUs (Intel Xeon).", "HSE06 band edges of Cu₃TaTe₄, at listed points and over the zone, in our DFT code (8 atoms): 28 s on 16 vCPUs (AMD EPYC)."]}